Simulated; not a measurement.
{"title": "Diffusion of Cl through Pd, as an interstitial", "series": ["Cl in elemental metals, between the sites", "Light impurities in Pd, between the sites"], "method": "Plane-wave PAW DFT in VASP 6.6.1, in a neutral periodic cell of the ideal crystal, of fixed size, with no spin–orbit coupling. The supercells have no spin, though PBEsol tested the guest's main structures for a moment. The learned potentials PET-OMat-S 1.0 and PET-MAD-S 1.6 proposed structures and shaped the optimiser's steps, and give none of the values. r²SCAN relaxed them with quicker settings: a coarse 2×2×2 k-mesh, a smearing of 0.2 eV, a cutoff of 400 eV, and softer PAW datasets, some with fewer semicore shells. Those also gave the guest's force constants, by central differences with the host held still. Its final energies are single points at 500 eV, with the recommended or harder datasets, on a 5×5×5 mesh in the coarse mesh's density (Harris's energy), extrapolated from a smearing of 0.1 eV to none. For those each structure was given any symmetry that it had within 0.1 Å, and stretched to those datasets' lattice, which was relaxed at 800 eV. r²SCAN+rVV10, PBEsol and RPBE gave single points at those structures on the coarse mesh, stretched to each one's own lattice (for r²SCAN+rVV10 only to first order, by the pressure), and take r²SCAN's correction for the mesh and its force constants. Each relaxed its own gases and elements.", "search": "Between them the potentials found 5 forms and tried 42 paths. r²SCAN's runs on those that could matter numbered 4 for single points, 1 for relaxations and 1 for searches for saddles. Each new saddle that converged was followed down to its ends. Twenty random cases were searched again, harder and from another seed but with the same potentials. They gave no path that was over 0.02 eV (1%) lower. The guest may push out a host atom that stays near, but the crystal has no other defect. In a real film, grain boundaries are often much faster than the lattice.", "definitions": "A migration barrier is the highest saddle of the lowest path found on which the guest can travel without end in those directions, over its lowest form. Directions are on the conventional cell's three axes. The diffusivity is a lone interstitial's, from harmonic transition-state theory for each hop found, summed over the crystal's network of them. It counts only the guest's own vibrations, and leaves out the host's, tunnelling, recrossing, expansion, melting and changes of phase. The theory fails where a barrier is under a few kT, and an error of 0.1 eV is 0.75 decades at 400 °C. The activation energy and D₀ are those of the tangent to ln D against 1/kT. The permeability is the interstitials' steady flux times a film's thickness, with 1 bar of each named gas on one side and no guest on the other. It assumes a dilute solution, surfaces in equilibrium with the gases, and that no compound of the guest forms, so under a reactive gas it's only a coefficient, to be scaled down to the guest's real activity. A relaxation volume is the defect's swelling of the crystal at a fixed shape: the rise in the cell's pressure times its volume, over the bulk modulus for an even scaling of the perfect crystal. A free crystal's can differ much where the crystal is anisotropic or its atoms shift under pressure, and a small one even in sign. The strain energy is roughly what the even swelling would release, and hasn't been taken off.", "known_errors": "We found no sound measurement for this sort of guest and host, so these values are unchecked. In tests, a still finer mesh moved barriers by up to 0.04 eV (3%) in eight cases, harder datasets at 600 eV by up to 0.01 eV (1%) in six, and a self-consistent density by as much in five. The fine mesh's own correction can be 0.2 eV (about 10%), so the path that the coarse one chose may not be quite the lowest. The cell's size wasn't tested. Relaxation volumes come from the coarse mesh, and were up to 12% off for five interstitials, and probably about 20% for copper's vacancy, though one doubtful test gave 50%. A hop that seemed to lie well under the highest had only one single point, which can miss its top.", "doubts": ["With spin, r²SCAN makes this crystal ferromagnetic, though PBEsol doesn't. These runs leave that out."], "host": {"name": "Pd", "structure": "face-centred cubic", "space_group": "Fm-3m (225)", "r²SCAN lattice constants, Å": [3.915, 3.915, 3.915], "r²SCAN bulk modulus, under a uniform stretch with no relaxation, GPa": 184, "supercell": "108 sites, about 12 Å or more from their images"}, "traps": "In r²SCAN, a vacancy binds this guest by 3.08 eV. With vacancies in equilibrium, r²SCAN has only about 10^-16 of the guests as interstitials at 400 °C. So a measured diffusivity would be that much lower, unless the guest moves faster with vacancies, which wasn't calculated. Such traps lower the effective diffusivity, but not the steady permeation by interstitials.", "values": {"migration barrier in all three dimensions, eV": {"static": {"r²SCAN": 0.37, "r²SCAN+rVV10": 0.41, "PBEsol": 0.56, "RPBE": 0.31}, "with zero-point energies": {"r²SCAN": 0.36, "r²SCAN+rVV10": 0.4, "PBEsol": 0.54, "RPBE": 0.3}}, "agreement": "r²SCAN, r²SCAN+rVV10, PBEsol and RPBE put the lowest static barrier from 0.31 to 0.56 eV, a spread of 68% of r²SCAN's value. Only r²SCAN is at its own minimum and saddle, which may explain part of that.", "diffusivity": {"log₁₀ D, with D in m²/s": {"100 °C": {"r²SCAN": -11.3, "r²SCAN+rVV10": -11.8, "PBEsol": -13.8, "RPBE": -10.5}, "400 °C": {"r²SCAN": -9.1, "r²SCAN+rVV10": -9.3, "PBEsol": -10.5, "RPBE": -8.6}, "800 °C": {"r²SCAN": -8.0, "r²SCAN+rVV10": -8.2, "PBEsol": -8.9, "RPBE": -7.8}}, "activation energy at 400 °C, eV": {"r²SCAN": 0.37, "r²SCAN+rVV10": 0.41, "PBEsol": 0.56, "RPBE": 0.31}, "log₁₀ D₀ at 400 °C, with D₀ in m²/s": {"r²SCAN": -6.3, "r²SCAN+rVV10": -6.3, "PBEsol": -6.3, "RPBE": -6.3}}, "log₁₀ of the permeability, in atoms m⁻¹ s⁻¹": {"under Cl₂": {"100 °C": {"r²SCAN": -29.6, "r²SCAN+rVV10": -29.2, "PBEsol": -35.2, "RPBE": -32.5}, "400 °C": {"r²SCAN": -8.5, "r²SCAN+rVV10": -8.3, "PBEsol": -11.6, "RPBE": -10.1}, "800 °C": {"r²SCAN": 1.3, "r²SCAN+rVV10": 1.4, "PBEsol": -0.6, "RPBE": 0.3}}, "under HCl and H₂": {"100 °C": {"r²SCAN": -42.9, "r²SCAN+rVV10": -42.4, "PBEsol": -47.9, "RPBE": -44.9}, "400 °C": {"r²SCAN": -16.1, "r²SCAN+rVV10": -15.8, "PBEsol": -18.9, "RPBE": -17.2}, "800 °C": {"r²SCAN": -3.6, "r²SCAN+rVV10": -3.4, "PBEsol": -5.3, "RPBE": -4.3}}}}, "the lowest form, in r²SCAN": {"form": "The guest lies 1.96 Å from the nearest site, which is one of Pd.", "guest's nearest atoms' distances, Å": {"Pd": [2.22, 2.22, 2.22, 2.22, 2.22, 2.22]}, "guest's Bader charge, e": -0.27, "guest's Bader volume, Å³": 11.4, "quanta of the guest's vibrations, meV": [40, 40, 40], "relaxation volume, Å³": 23.2, "strain energy of the fixed cell, eV": 0.19, "atoms around the guest (x y z from it, Å)": "Pd 0.00 0.00 -2.22; Pd 0.00 0.00 2.22; Pd -2.22 0.00 0.00; Pd 2.22 0.00 0.00; Pd 0.00 -2.22 0.00; Pd 0.00 2.22 0.00; Pd -1.98 -1.98 -1.98; Pd -1.98 1.98 -1.98; Pd 1.98 -1.98 -1.98; Pd 1.98 1.98 -1.98; Pd -1.98 -1.98 1.98; Pd -1.98 1.98 1.98; Pd 1.98 -1.98 1.98; Pd 1.98 1.98 1.98"}, "the highest saddle for travel in all three dimensions, in r²SCAN": {"on a hop in which": "the guest moves 1.68 Å", "form": "The guest lies 1.6 Å from the nearest site, which is one of Pd.", "guest's nearest atoms' distances, Å": {"Pd": [2.14, 2.14, 2.14, 2.38, 2.76, 2.76, 2.76]}, "guest's Bader charge, e": -0.29, "guest's Bader volume, Å³": 12.5, "quanta of the guest's vibrations across the path, meV": [49, 49], "relaxation volume, Å³": 25.9, "strain energy of the fixed cell, eV": 0.24, "atoms around the guest (x y z from it, Å)": "Pd -0.81 -0.81 -1.80; Pd 1.80 -0.81 0.81; Pd -0.81 1.80 0.81; Pd 1.37 1.37 -1.37; Pd -0.61 -0.61 2.61; Pd -2.61 -0.61 0.61; Pd -0.61 -2.61 0.61; Pd -2.58 1.36 -1.36; Pd 1.36 -2.58 -1.36; Pd 1.36 1.36 2.58"}, "path": {"about": "These hops can be repeated without end, with any steps between forms that differ by under 0.35 Å, which are taken to have no barrier and aren't listed. Energies here are r²SCAN's with the quicker settings, which can be 0.1 eV or more off, over form A, which is the lowest. A form with no energy wasn't fully relaxed in DFT, and its shape may be a learned potential's.", "forms": {"A": {"energy, eV": 0.0, "form": "The guest lies 1.96 Å from the nearest site, which is one of Pd.", "guest's nearest atoms' distances, Å": {"Pd": [2.22, 2.22, 2.22, 2.22, 2.22, 2.22]}}, "B": {"energy, eV": null, "form": "The guest lies 1.68 Å from the nearest site, which is one of Pd.", "guest's nearest atoms' distances, Å": {"Pd": [2.14, 2.14, 2.14, 2.14]}}}, "hops": [{"from": "A", "to": "B", "in which": "the guest moves 1.68 Å", "top, eV": 0.42}, {"from": "B", "to": "A", "in which": "the guest moves 1.68 Å", "top, eV": 0.42}]}, "run_times": ["a perfect crystal, relaxed in r²SCAN in VASP, 3 runs (1 atoms): 55 to 82 s each on 32 vCPUs (AMD EPYC).", "a perfect crystal, relaxed in PBEsol in VASP, 2 runs (1 atoms): 44 to 87 s each on 32 vCPUs (AMD EPYC).", "a perfect crystal, relaxed in RPBE in VASP, 2 runs (1 atoms): 51 to 67 s each on 32 vCPUs (AMD EPYC).", "a perfect crystal, relaxed in r²SCAN+rVV10 in VASP, 2 runs (1 atoms): 38 to 64 s each on 32 vCPUs (AMD EPYC).", "a reference gas, relaxed in r²SCAN in VASP, with its vibrations, 3 runs (2 atoms): 197 to 272 s each on 16 vCPUs (AMD EPYC).", "a reference gas, relaxed in PBEsol in VASP, with its vibrations, 3 runs (2 atoms): 118 to 195 s each on 16 vCPUs (AMD EPYC).", "a reference gas, relaxed in RPBE in VASP, with its vibrations, 3 runs (2 atoms): 90 to 118 s each on 16 vCPUs (AMD EPYC).", "a reference gas, relaxed in r²SCAN+rVV10 in VASP, with its vibrations, 3 runs (2 atoms): 550 to 918 s each on 16 vCPUs (AMD EPYC).", "single points in r²SCAN and r²SCAN+rVV10 in VASP, with Bader charges by critic2, and r²SCAN's levels on the fine mesh, 3 runs (108 to 109 atoms): 2,542 to 4,561 s each on 32 vCPUs (AMD EPYC, Intel Xeon).", "a PBEsol single point in VASP, on the coarse mesh, 3 runs (108 to 109 atoms): 579 to 990 s each on 16 vCPUs (AMD EPYC, Intel Xeon).", "a RPBE single point in VASP, on the coarse mesh, 3 runs (108 to 109 atoms): 672 to 974 s each on 16 vCPUs (AMD EPYC, Intel Xeon).", "a search for forms and paths with the learned potential PET-OMat-S 1.0, which only proposes structures (109 atoms): 314 s on 8 vCPUs (Intel Xeon).", "a search for forms and paths with the learned potential PET-MAD-S 1.6, which only proposes structures (109 atoms): 705 s on 8 vCPUs (Intel Xeon).", "the choice of the next runs, with any further paths from the learned potential PET-OMat-S 1.0, 3 runs: 2 to 3 s each on 4 vCPUs (AMD EPYC).", "a r²SCAN single point in VASP, to screen a proposed structure, 4 runs (109 atoms): 1,112 to 1,559 s each on 16 vCPUs (AMD EPYC).", "a r²SCAN relaxation in VASP, with the guest's force constants (109 atoms): 3,264 s on 32 vCPUs (AMD EPYC).", "a r²SCAN search for a saddle in VASP, with the guest's force constants and a descent to its ends (109 atoms): 5,302 s on 32 vCPUs (AMD EPYC).", "PBEsol single points in VASP, with and without spin, 2 runs (109 atoms): 2,301 to 2,417 s each on 16 vCPUs (AMD EPYC, Intel Xeon)."]}